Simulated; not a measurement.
{"material": "R-3m MgAl₂Se₄(0001) on P4₂/mnm MnF₂(100)", "family": "junctions of semiconductors and insulators", "design": {"substrate": "MnF2", "film": "MgAl2Se4", "fit": 1}, "method": "One abrupt interface between two stoichiometric slabs in vacuum, at 0 K, with the film strained to the substrate. Indices are on the axes of each space group's standard setting. Each crystal was relaxed beforehand in r²SCAN+rVV10 in VASP. The learned potential PET-MAD ranked its faces and endings, and with D3 chose the arrangement, and but for magnetic metals and some other magnets set the film's thinning and inner displacements and each slab's far face, which DFT holds as they are. r²SCAN+rVV10 in our DFT code (PAW, 480 eV, dipole correction) relaxed up to 6 Å on each side of the interface, and the same atoms of each slab alone, for up to three pairs of endings. The values are those of the pair with the highest work of separation less the cost of its two cuts, which is the potential's less what the bare slabs gain in DFT. Band edges are those of the unstrained bulk crystals in HSE06, plus any spin–orbit shift from r²SCAN in VASP, lined up by the atoms' potentials in each slab's middle, and followed to the interface along any field there.", "check_against_measurements": {"summary": "The valence offsets were compared with published measurements on 103 pairs, whatever face was measured, and the conduction offsets on 40, many of them derived from measured gaps. They were 0.91 and 0.93 eV off (root mean square). Half of the valence offsets were within 0.38 eV, but 19 missed by over 1 eV, and the worst by 3.9 eV. Sorted afterwards, those with a face that is said to be made neutral by a partly filled plane, or with a warning of a field, did no better than predicting no change, and those with a gap of over 6 eV were about 1.2 eV off. The work and the dipole are unchecked. About a fifth of the library was added after this comparison: most of its magnets, ordered alloys and semimetals, every crystal of over 24 atoms, and those with Pr, Nd or a noble gas.", "properties": {"valence offset": {"bar": "missed, with a mean error in a change of 0.92 eV, against a bar of 0.35 and 1.76 for predicting no change", "least_change_taken_as_resolved": "0.95 eV"}, "conduction offset": {"bar": "missed, with a mean error in a change of 0.70 eV, against a bar of 0.35 and 1.42 for predicting no change", "least_change_taken_as_resolved": "0.95 eV"}}}, "known_limit": "Our DFT code often warns that a k-mesh, which is shifted off Γ, lacks the crystal's symmetry. For 107 bulk crystals with that warning, the HSE06 gaps were within 0.1 eV of VASP's. Its effect on the slabs is untested.", "warnings": ["HSE06 can miss a magnet's gap by over 1 eV. It makes those of iron(III)'s and chromium(III)'s oxides too wide, and those of manganese(II)'s compounds too narrow.", "Nothing tests how far the two crystals would react in time, or whether this interface could be grown. Other faces, endings or oxygen contents can give very different values."], "substrate": {"formula": "MnF2", "space_group": "P4_2/mnm", "lattice_lengths_A": [4.835, 4.835, 3.29], "face": "(100)", "cells_in_the_ending": 1, "outer_planes_before_relaxing": "F, Mn at 0.9 Å, F at 1.9 Å, F at 2.4 Å", "on_the_relaxed_bare_face": "each element's outermost atom lies at a depth of 0.0 Å for F and 0.9 Å for Mn", "space_group_note": "The group is that without the spins. The cell was relaxed in a magnetic order of lower symmetry.", "hse06_gap_eV": 4.82, "r2scan_rvv10_gap_without_spin_orbit_coupling_eV": 2.88, "spin_orbit_coupling_included": false, "bare_ionisation_energy_eV": 7.56, "bare_electron_affinity_eV": 2.74}, "film": {"formula": "MgAl2Se4", "space_group": "R-3m", "lattice_lengths_A": [3.874, 3.874, 38.571], "face": "(0001)", "cells_in_the_ending": 1, "outer_planes_before_relaxing": "Se, Al at 1.1 Å", "on_the_relaxed_bare_face": "each element's outermost atom lies at a depth of 0.0 Å for Se, 1.1 Å for Al and 4.8 Å for Mg", "note": "The lattice lengths are the unstrained crystal's, and the bare levels the strained film's.", "hse06_gap_eV": 1.96, "r2scan_rvv10_gap_without_spin_orbit_coupling_eV": 1.75, "spin_orbit_coupling_included": true, "bare_ionisation_energy_eV": 5.32, "bare_electron_affinity_eV": 3.37}, "fit": "5 cells of MgAl₂Se₄(0001) on 4 of MnF₂(100), with [10-10] along [001], in 63.6 Å² and 166 atoms; the film is strained by −0.1% and −1.9% in the plane and +0.9% along its normal", "values": {"valence_offset_eV": 1.86, "conduction_offset_eV": -1.0, "work_of_separation_J_per_m2": 0.25, "shortest_distance_across_A": 3.01, "interface_dipole_eV": -0.38, "alignment": "straddling (type I), with the lower conduction edge in MgAl₂Se₄ and the higher valence edge in MgAl₂Se₄"}, "standard_errors": {}, "definitions": {"valence_offset_eV": "The film's valence edge less the substrate's.", "conduction_offset_eV": "The film's conduction edge less the substrate's.", "work_of_separation_J_per_m2": "The energy to part the interface into two relaxed slabs, with the film still strained.", "shortest_distance_across_A": "The shortest distance between an atom of the substrate and one of the film.", "interface_dipole_eV": "How far joining raises the film's levels against the substrate's, from where a common vacuum level puts them."}, "search": ["the learned potential PET-MAD, with D3's dispersion, relaxed 32 placings, and has a work of separation of 0.38 J/m² for this one", "MnF₂ ends, before relaxing and in one cell of its face, in F, Mn at 0.9 Å, F at 1.9 Å, F at 2.4 Å", "MgAl₂Se₄ ends, before relaxing and in one cell of its face, in Se, Al at 1.1 Å", "the potential has no spin, and was given Zn in place of Mn", "in the search, magnetic MnF₂ kept its bulk's structure throughout"], "other_endings": [], "bonding": "shortest distance across 3.01 Å (Se–F, the film's atom first); contacts within 1.17 times their covalent radii and 0.7 Å of both atoms' shortest: none", "magnetism": ["bulk MnF₂ is antiferromagnetic, with 4.6 µB on Mn, which came lowest from 7 collinear starts in VASP's r²SCAN before it was relaxed, by 15 meV for each magnetic atom; longer and non-collinear orders weren't tried, and the real crystal's may differ", "in our DFT code's spheres, which differ from VASP's, its magnetic atoms nearest the interface have 4.1 µB on Mn, against 4.1 µB on Mn at the bare face; inside the slab they have 4.2 µB on Mn", "MnF₂'s cells are counted as magnetic ones, and its slab's moments needn't cancel", "with spins started as in the bulk, the joined cell has 0.0 µB, and its parts 0.0"], "moments_of_the_structures_atoms_bohr_magnetons": [-0.07, -4.18, -0.02, 0.02, 4.2, 0.03, -0.03, -4.2, -0.03, 0.03, 4.2, 0.03, -0.03, -4.2, -0.03, 0.03, 4.2, 0.03, -0.03, -4.2, -0.02, 0.02, 4.1, 0.08, -0.07, -4.18, -0.02, 0.02, 4.2, 0.03, -0.03, -4.2, -0.03, 0.03, 4.2, 0.03, -0.03, -4.2, -0.03, 0.03, 4.2, 0.03, -0.03, -4.2, -0.02, 0.02, 4.1, 0.08, -0.07, -4.18, -0.02, 0.02, 4.2, 0.03, -0.03, -4.2, -0.03, 0.03, 4.2, 0.03, -0.03, -4.2, -0.03, 0.03, 4.2, 0.03, -0.03, -4.2, -0.02, 0.02, 4.09, 0.08, -0.07, -4.18, -0.02, 0.02, 4.2, 0.03, -0.03, -4.2, -0.03, 0.03, 4.2, 0.03, -0.03, -4.2, -0.03, 0.03, 4.2, 0.03, -0.03, -4.2, -0.02, 0.02, 4.1, 0.08, -0.0, 0.0, -0.0, 0.0, -0.0, 0.0, -0.0, 0.0, 0.0, 0.0, 0.0, 0.0, 0.0, 0.0, -0.0, 0.0, -0.0, 0.0, -0.0, 0.0, -0.0, 0.0, 0.0, 0.0, 0.0, 0.0, 0.0, 0.0, -0.0, 0.0, -0.0, 0.0, -0.0, 0.0, -0.0, 0.0, 0.0, 0.0, 0.0, 0.0, 0.0, 0.0, -0.0, 0.0, -0.0, 0.0, -0.0, 0.0, -0.0, 0.0, 0.0, 0.0, 0.0, 0.0, 0.0, 0.0, -0.0, 0.0, -0.0, 0.0, -0.0, 0.0, -0.0, 0.0, 0.0, 0.0, 0.0, 0.0, 0.0, 0.0], "structure": {"cell_A": [[-6.579, 0.0, 0.0], [-3.29, -9.671, 0.0], [0.0, 0.0, 57.6]], "symbols": "F Mn F F Mn F F Mn F F Mn F F Mn F F Mn F F Mn F F Mn F F Mn F F Mn F F Mn F F Mn F F Mn F F Mn F F Mn F F Mn F F Mn F F Mn F F Mn F F Mn F F Mn F F Mn F F Mn F F Mn F F Mn F F Mn F F Mn F F Mn F F Mn F F Mn F F Mn F F Mn F Se Al Se Mg Se Al Se Se Al Se Mg Se Al Se Se Al Se Mg Se Al Se Se Al Se Mg Se Al Se Se Al Se Mg Se Al Se Se Al Se Mg Se Al Se Se Al Se Mg Se Al Se Se Al Se Mg Se Al Se Se Al Se Mg Se Al Se Se Al Se Mg Se Al Se", "substrate_atoms": 96, "positions_from_the_learned_potential_A": [[-6.58, -3.37, 6.94], [-4.93, -2.42, 7.89], [-6.58, -1.47, 8.84], [-4.93, -3.89, 9.36], [-0.0, -0.0, 10.31], [-4.93, -0.95, 11.25], [-6.58, -3.37, 11.78], [-4.93, -2.42, 12.72], [-6.58, -1.47, 13.67], [-4.93, -3.89, 14.19], [-0.0, -0.0, 15.14], [-4.93, -0.95, 16.09], [-6.58, -3.37, 16.61], [-4.93, -2.42, 17.56], [-6.58, -1.47, 18.51], [-4.93, -3.89, 19.03], [0.0, 0.0, 19.98], [-4.93, -0.95, 20.92], [-6.58, -3.37, 21.45], [-4.93, -2.42, 22.39], [-6.58, -1.47, 23.34], [-4.93, -3.89, 23.86], [-6.58, -4.84, 24.81], [-4.93, -0.95, 25.76], [-3.29, -3.37, 6.94], [-1.64, -2.42, 7.89], [-3.29, -1.47, 8.84], [-1.64, -3.89, 9.36], [-3.29, -0.0, 10.31], [-1.64, -0.95, 11.25], [-3.29, -3.37, 11.78], [-1.64, -2.42, 12.72], [-3.29, -1.47, 13.67], [-1.64, -3.89, 14.19], [-3.29, -0.0, 15.14], [-1.64, -0.95, 16.09], [-3.29, -3.37, 16.61], [-1.64, -2.42, 17.56], [-3.29, -1.47, 18.51], [-1.64, -3.89, 19.03], [-3.29, 0.0, 19.98], [-1.64, -0.95, 20.92], [-3.29, -3.37, 21.45], [-1.64, -2.42, 22.39], [-3.29, -1.47, 23.34], [-1.64, -3.89, 23.86], [-3.29, -4.84, 24.81], [-1.64, -0.95, 25.76], [-6.58, -8.2, 6.94], [-4.93, -7.25, 7.89], [-6.58, -6.31, 8.84], [-4.93, -8.72, 9.36], [-6.58, -4.84, 10.31], [-4.93, -5.78, 11.25], [-6.58, -8.2, 11.78], [-4.93, -7.25, 12.72], [-6.58, -6.31, 13.67], [-4.93, -8.72, 14.19], [-6.58, -4.84, 15.14], [-4.93, -5.78, 16.09], [-6.58, -8.2, 16.61], [-4.93, -7.25, 17.56], [-6.58, -6.31, 18.51], [-4.93, -8.72, 19.03], [-6.58, -4.84, 19.98], [-4.93, -5.78, 20.92], [-6.58, -8.2, 21.45], [-4.93, -7.25, 22.39], [-6.58, -6.31, 23.34], [-4.93, -8.72, 23.86], [-3.29, 0.0, 24.81], [-4.93, -5.78, 25.76], [-3.29, -8.2, 6.94], [-8.22, -7.25, 7.89], [-3.29, -6.31, 8.84], [-8.22, -8.72, 9.36], [-3.29, -4.84, 10.31], [-8.22, -5.78, 11.25], [-3.29, -8.2, 11.78], [-8.22, -7.25, 12.72], [-3.29, -6.31, 13.67], [-8.22, -8.72, 14.19], [-3.29, -4.84, 15.14], [-8.22, -5.78, 16.09], [-3.29, -8.2, 16.61], [-8.22, -7.25, 17.56], [-3.29, -6.31, 18.51], [-8.22, -8.72, 19.03], [-3.29, -4.84, 19.98], [-8.22, -5.78, 20.92], [-3.29, -8.2, 21.45], [-8.22, -7.25, 22.39], [-3.29, -6.31, 23.34], [-8.22, -8.72, 23.86], [0.0, 0.0, 24.81], [-8.22, -5.78, 25.76], [-4.51, -7.77, 50.66], [-5.59, -5.84, 49.58], [-5.53, -5.82, 47.3], [-4.44, -7.75, 45.86], [-6.65, -7.75, 44.41], [-3.34, -5.82, 42.13], [-4.42, -7.75, 41.05], [-6.65, -7.75, 37.68], [-4.45, -7.75, 36.61], [-4.43, -7.75, 34.33], [-3.35, -5.82, 32.88], [-5.57, -5.82, 31.42], [-5.5, -5.83, 29.12], [-3.27, -5.81, 28.18], [-4.51, -0.04, 50.66], [-8.88, -7.77, 49.58], [-8.82, -7.75, 47.3], [-4.44, -0.01, 45.86], [-0.07, -0.01, 44.41], [-6.63, -7.75, 42.13], [-4.42, -0.01, 41.05], [-0.07, -0.01, 37.68], [-4.45, -0.01, 36.61], [-4.43, -0.01, 34.33], [-6.64, -7.75, 32.88], [-8.83, -7.75, 31.47], [-8.76, -7.74, 29.18], [-6.59, -7.77, 28.05], [-4.51, -3.9, 50.66], [-5.59, -1.97, 49.58], [-5.53, -1.95, 47.3], [-4.44, -3.88, 45.86], [-6.65, -3.88, 44.41], [-3.34, -1.95, 42.13], [-4.42, -3.88, 41.05], [-6.65, -3.88, 37.68], [-4.45, -3.88, 36.61], [-4.43, -3.88, 34.33], [-3.35, -1.95, 32.88], [-5.56, -1.95, 31.42], [-5.48, -1.94, 29.12], [-3.28, -1.98, 28.11], [-1.22, -1.97, 50.66], [-2.3, -0.03, 49.58], [-2.24, -0.02, 47.3], [-1.15, -1.95, 45.86], [-3.36, -1.95, 44.41], [-0.05, -0.01, 42.13], [-1.13, -1.95, 41.05], [-3.36, -1.95, 37.68], [-1.16, -1.95, 36.61], [-1.14, -1.95, 34.33], [-0.06, -0.01, 32.88], [-2.27, -0.01, 31.44], [-2.22, -0.03, 29.14], [-3.29, -9.65, 28.13], [-7.8, -5.84, 50.66], [-2.3, -3.9, 49.58], [-2.24, -3.88, 47.3], [-7.73, -5.82, 45.86], [-3.36, -5.82, 44.41], [-6.63, -3.88, 42.13], [-7.71, -5.81, 41.05], [-3.36, -5.81, 37.68], [-7.74, -5.81, 36.61], [-7.72, -5.82, 34.33], [-6.64, -3.88, 32.88], [-2.25, -3.88, 31.47], [-2.2, -3.88, 29.18], [-6.59, -3.87, 28.07]], "relaxed_positions_A": [[-6.58, -3.37, 6.94], [-4.93, -2.42, 7.89], [-6.58, -1.47, 8.84], [-4.93, -3.89, 9.36], [0.0, 0.0, 10.31], [-4.93, -0.95, 11.25], [-6.58, -3.37, 11.78], [-4.93, -2.42, 12.72], [-6.58, -1.47, 13.67], [-4.93, -3.89, 14.19], [0.0, 0.0, 15.14], [-4.93, -0.95, 16.09], [-6.58, -3.37, 16.61], [-4.93, -2.42, 17.56], [-6.58, -1.47, 18.51], [-4.93, -3.89, 19.03], [0.0, 0.0, 19.98], [-4.94, -0.96, 20.92], [-6.58, -3.39, 21.47], [-4.93, -2.43, 22.4], [-6.58, -1.44, 23.3], [-4.91, -3.81, 23.97], [-6.58, -4.86, 24.81], [-4.91, -0.88, 25.66], [-3.29, -3.37, 6.94], [-1.64, -2.42, 7.89], [-3.29, -1.47, 8.84], [-1.64, -3.89, 9.36], [-3.29, 0.0, 10.31], [-1.64, -0.95, 11.25], [-3.29, -3.37, 11.78], [-1.64, -2.42, 12.72], [-3.29, -1.47, 13.67], [-1.64, -3.89, 14.19], [-3.29, 0.0, 15.14], [-1.64, -0.95, 16.09], [-3.29, -3.37, 16.61], [-1.64, -2.42, 17.56], [-3.29, -1.47, 18.51], [-1.64, -3.89, 19.03], [-3.29, 0.0, 19.98], [-1.64, -0.96, 20.92], [-3.29, -3.39, 21.47], [-1.65, -2.42, 22.4], [-3.29, -1.42, 23.27], [-1.67, -3.81, 23.97], [-3.29, -4.93, 24.84], [-1.67, -0.87, 25.67], [-6.58, -8.2, 6.94], [-4.93, -7.25, 7.89], [-6.58, -6.31, 8.84], [-4.93, -8.72, 9.36], [-6.58, -4.84, 10.31], [-4.93, -5.78, 11.25], [-6.58, -8.2, 11.78], [-4.93, -7.25, 12.72], [-6.58, -6.31, 13.67], [-4.93, -8.72, 14.19], [-6.58, -4.84, 15.14], [-4.93, -5.78, 16.09], [-6.58, -8.2, 16.61], [-4.93, -7.25, 17.56], [-6.58, -6.31, 18.51], [-4.93, -8.72, 19.03], [-6.58, -4.84, 19.98], [-4.93, -5.8, 20.91], [-6.58, -8.23, 21.47], [-4.94, -7.26, 22.4], [-6.58, -6.26, 23.28], [-4.92, -8.64, 23.96], [-3.29, -0.05, 24.8], [-4.97, -5.71, 25.67], [-3.29, -8.2, 6.94], [-8.22, -7.25, 7.89], [-3.29, -6.31, 8.84], [-8.22, -8.72, 9.36], [-3.29, -4.84, 10.31], [-8.22, -5.78, 11.25], [-3.29, -8.2, 11.78], [-8.22, -7.25, 12.72], [-3.29, -6.31, 13.67], [-8.22, -8.72, 14.19], [-3.29, -4.84, 15.14], [-8.22, -5.78, 16.09], [-3.29, -8.2, 16.61], [-8.22, -7.25, 17.56], [-3.29, -6.31, 18.51], [-8.22, -8.72, 19.03], [-3.29, -4.84, 19.98], [-8.22, -5.8, 20.91], [-3.29, -8.22, 21.46], [-8.22, -7.26, 22.4], [-3.29, -6.27, 23.29], [-8.24, -8.64, 23.96], [-0.0, -0.07, 24.85], [-8.2, -5.72, 25.66], [-4.5, -7.78, 50.69], [-5.59, -5.84, 49.61], [-5.52, -5.82, 47.32], [-4.44, -7.75, 45.88], [-6.65, -7.75, 44.44], [-3.33, -5.82, 42.15], [-4.42, -7.75, 41.08], [-6.65, -7.75, 37.71], [-4.44, -7.75, 36.64], [-4.42, -7.75, 34.35], [-3.34, -5.82, 32.91], [-5.56, -5.82, 31.44], [-5.5, -5.82, 29.15], [-3.27, -5.81, 28.17], [-4.5, -0.04, 50.69], [-8.88, -7.77, 49.61], [-8.81, -7.76, 47.32], [-4.44, -0.02, 45.88], [-0.07, -0.02, 44.44], [-6.62, -7.75, 42.15], [-4.42, -0.01, 41.08], [-0.07, -0.01, 37.71], [-4.44, -0.01, 36.64], [-4.42, -0.02, 34.35], [-6.63, -7.75, 32.91], [-8.83, -7.75, 31.48], [-8.76, -7.74, 29.2], [-6.58, -7.77, 28.06], [-4.5, -3.91, 50.69], [-5.59, -1.97, 49.61], [-5.52, -1.95, 47.32], [-4.44, -3.88, 45.88], [-6.65, -3.88, 44.44], [-3.33, -1.95, 42.15], [-4.42, -3.88, 41.08], [-6.65, -3.88, 37.71], [-4.44, -3.88, 36.64], [-4.42, -3.88, 34.35], [-3.34, -1.95, 32.91], [-5.55, -1.95, 31.44], [-5.48, -1.95, 29.16], [-3.28, -1.98, 28.11], [-1.21, -1.97, 50.69], [-2.3, -0.04, 49.61], [-2.23, -0.02, 47.32], [-1.15, -1.95, 45.88], [-3.36, -1.95, 44.44], [-0.04, -0.02, 42.15], [-1.13, -1.95, 41.08], [-3.36, -1.95, 37.71], [-1.15, -1.95, 36.64], [-1.13, -1.95, 34.35], [-0.05, -0.02, 32.91], [-2.26, -0.01, 31.45], [-2.21, -0.02, 29.17], [-3.29, -9.65, 28.14], [-7.79, -5.84, 50.69], [-2.3, -3.9, 49.61], [-2.23, -3.89, 47.32], [-7.73, -5.82, 45.88], [-3.36, -5.82, 44.44], [-6.62, -3.88, 42.15], [-7.71, -5.82, 41.08], [-3.36, -5.82, 37.71], [-7.73, -5.82, 36.64], [-7.71, -5.82, 34.35], [-6.63, -3.88, 32.91], [-2.25, -3.88, 31.48], [-2.2, -3.88, 29.2], [-6.59, -3.87, 28.08]], "largest_force_eV_per_A": 0.078}, "run_times": ["structure search with the learned potential PET-MAD and D3 (166 atoms): 176 s on 16 vCPUs (AMD EPYC).", "r²SCAN+rVV10 potentials and edges of a bulk crystal in our DFT code, 2 runs (6 to 7 atoms): 6 to 10 s each on 16 vCPUs (AMD EPYC).", "HSE06 band edges of a bulk crystal in our DFT code, 2 runs (6 to 7 atoms): 10 to 20 s each on 16 vCPUs (AMD EPYC, Intel Xeon).", "r²SCAN+rVV10 relaxation of a slab in our DFT code, 3 runs (70 to 166 atoms): 116 to 2,324 s each on 16 vCPUs (AMD EPYC, Intel Xeon).", "r²SCAN+rVV10 single point of a slab in our DFT code, 3 runs (70 to 166 atoms): 43 to 547 s each on 16 vCPUs (AMD EPYC, Intel Xeon)."]}